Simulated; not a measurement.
{"material": "I-42m Cu₂CdGeSe₄(001) on F-43m SiGe(110)", "family": "junctions of semiconductors and insulators", "design": {"substrate": "SiGe", "film": "Cu2CdGeSe4", "fit": 1}, "method": "One abrupt interface between two stoichiometric slabs in vacuum, at 0 K, with the film strained to the substrate. Indices are on the axes of each space group's standard setting. Each crystal was relaxed beforehand in r²SCAN+rVV10 in VASP. The learned potential PET-MAD ranked its faces and endings, and with D3 chose the arrangement, and but for magnetic metals and some other magnets set the film's thinning and inner displacements and each slab's far face, which DFT holds as they are. r²SCAN+rVV10 in our DFT code (PAW, 480 eV, dipole correction) relaxed up to 6 Å on each side of the interface, and the same atoms of each slab alone, for up to three pairs of endings. The values are those of the pair with the highest work of separation less the cost of its two cuts, which is the potential's less what the bare slabs gain in DFT. Band edges are those of the unstrained bulk crystals in HSE06, plus any spin–orbit shift from r²SCAN in VASP, lined up by the atoms' potentials in each slab's middle, and followed to the interface along any field there.", "check_against_measurements": {"summary": "The valence offsets were compared with published measurements on 103 pairs, whatever face was measured, and the conduction offsets on 40, many of them derived from measured gaps. They were 0.91 and 0.93 eV off (root mean square). Half of the valence offsets were within 0.38 eV, but 19 missed by over 1 eV, and the worst by 3.9 eV. Sorted afterwards, those with a face that is said to be made neutral by a partly filled plane, or with a warning of a field, did no better than predicting no change, and those with a gap of over 6 eV were about 1.2 eV off. The work and the dipole are unchecked. About a fifth of the library was added after this comparison: most of its magnets, ordered alloys and semimetals, every crystal of over 24 atoms, and those with Pr, Nd or a noble gas.", "properties": {"valence offset": {"bar": "missed, with a mean error in a change of 0.92 eV, against a bar of 0.35 and 1.76 for predicting no change", "least_change_taken_as_resolved": "0.95 eV"}, "conduction offset": {"bar": "missed, with a mean error in a change of 0.70 eV, against a bar of 0.35 and 1.42 for predicting no change", "least_change_taken_as_resolved": "0.95 eV"}}}, "warnings": ["Nothing tests how far the two crystals would react in time, or whether this interface could be grown. Other faces, endings or oxygen contents can give very different values."], "caution": "Some of these results are doubtful; see the notes after them.", "substrate": {"formula": "SiGe", "space_group": "F-43m", "lattice_lengths_A": [5.53, 5.53, 5.53], "face": "(110)", "cells_in_the_ending": 1, "outer_planes_before_relaxing": "SiGe, SiGe at 2.0 Å", "on_the_relaxed_bare_face": "each element's outermost atom lies at a depth of 0.0 Å for Ge and 0.8 Å for Si", "hse06_gap_eV": 1.01, "r2scan_rvv10_gap_without_spin_orbit_coupling_eV": 0.72, "spin_orbit_coupling_included": true, "bare_ionisation_energy_eV": 5.11, "bare_electron_affinity_eV": 4.1}, "film": {"formula": "Cu2CdGeSe4", "space_group": "I-42m", "lattice_lengths_A": [5.754, 5.754, 11.037], "face": "(001)", "cells_in_the_ending": 1, "outer_planes_before_relaxing": "Cu, Se₂ at 1.3 Å, CdGe at 2.8 Å (the cut goes through a plane of Cu₂, and leaves it partly filled, with Cu)", "on_the_relaxed_bare_face": "each element's outermost atom lies at a depth of 0.0 Å for Cu, 0.1 Å for Se, 1.6 Å for Cd and 1.7 Å for Ge", "note": "The lattice lengths are the unstrained crystal's, and the bare levels the strained film's.", "hse06_gap_eV": 0.83, "r2scan_rvv10_gap_without_spin_orbit_coupling_eV": 0.17, "spin_orbit_coupling_included": true, "bare_ionisation_energy_eV": 5.26, "bare_electron_affinity_eV": 4.43}, "fit": "2 cells of Cu₂CdGeSe₄(001) on 3 of SiGe(110), with [010] along [001], in 64.9 Å² and 142 atoms; the film is strained by +1.9% and −3.9% in the plane and +1.5% along its normal", "values": {"valence_offset_eV": -0.72, "conduction_offset_eV": -0.9, "work_of_separation_J_per_m2": 0.68, "shortest_distance_across_A": 2.35, "interface_dipole_eV": -0.57, "alignment": "staggered (type II), with the lower conduction edge in Cu₂CdGeSe₄ and the higher valence edge in SiGe"}, "standard_errors": {"valence_offset_eV": 0.2, "conduction_offset_eV": 0.2, "interface_dipole_eV": 0.2}, "definitions": {"valence_offset_eV": "The film's valence edge less the substrate's.", "conduction_offset_eV": "The film's conduction edge less the substrate's.", "work_of_separation_J_per_m2": "The energy to part the interface into two relaxed slabs, with the film still strained.", "shortest_distance_across_A": "The shortest distance between an atom of the substrate and one of the film.", "interface_dipole_eV": "How far joining raises the film's levels against the substrate's, from where a common vacuum level puts them.", "standard_errors": "Rough allowances for tied endings, a field in a slab, charge in r²SCAN's bands or a semimetal's gap on the k-mesh. They aren't statistical, and leave out the method's own error."}, "search": ["the learned potential PET-MAD, with D3's dispersion, relaxed 32 placings, and has a work of separation of 0.74 J/m² for this one", "SiGe ends, before relaxing and in one cell of its face, in SiGe, SiGe at 2.0 Å", "Cu₂CdGeSe₄ ends, before relaxing and in one cell of its face, in Cu, Se₂ at 1.3 Å, CdGe at 2.8 Å (the cut goes through a plane of Cu₂, and leaves it partly filled, with Cu)", "the far face of SiGe, away from the interface, is capped with hydrogen, which the count of atoms includes"], "other_endings": [], "bonding": "shortest distance across 2.35 Å (Cu–Si, the film's atom first); contacts within 1.17 times their covalent radii and 0.7 Å of both atoms' shortest: Cu–Si 3.1 per nm² at 2.35–2.40 Å, Se–Si 1.5 per nm² at 2.40 Å, Cu–Ge 3.1 per nm² at 2.51–2.69 Å, Se–Ge 1.5 per nm² at 2.58 Å", "structure": {"cell_A": [[0.0, 5.53, 0.0], [-11.732, 0.0, 0.0], [0.0, 0.0, 60.48]], "symbols": "Ge Si Ge Si Ge Si Ge Si Ge Si Ge Si Ge Si Ge Si Ge Si Ge Si Ge Si Ge Si H H Ge Si Ge Si Ge Si Ge Si Ge Si Ge Si Ge Si Ge Si Ge Si Ge Si Ge Si Ge Si H H Ge Si Ge Si Ge Si Ge Si Ge Si Ge Si Ge Si Ge Si Ge Si Ge Si Ge Si Ge Si H H Cu Se Se Cd Ge Se Se Cu Cu Se Se Cd Ge Se Se Cu Cu Se Se Cd Ge Se Se Cu Cu Se Se Cd Ge Se Se Cu Cu Se Se Cd Ge Se Se Cu Cu Se Se Cd Ge Se Se Cu Cu Se Se Cd Ge Se Se Cu Cu Se Se Cd Ge Se Se Cu", "substrate_atoms": 78, "positions_from_the_learned_potential_A": [[-5.86, 2.75, 8.91], [-3.9, 1.4, 8.9], [-7.81, 0.0, 10.83], [-5.86, 4.15, 10.83], [-5.86, 2.77, 12.78], [-7.82, 1.38, 12.78], [-7.82, 0.0, 14.74], [-5.87, 4.15, 14.74], [-5.87, 2.77, 16.69], [-7.82, 1.38, 16.69], [-7.82, 5.53, 18.65], [-5.87, 4.15, 18.65], [-5.87, 2.77, 20.6], [-7.82, 1.38, 20.6], [-7.82, 0.0, 22.56], [-5.87, 4.15, 22.56], [-5.87, 2.77, 24.52], [-7.82, 1.38, 24.52], [-7.83, 5.51, 26.44], [-5.85, 4.14, 26.46], [-5.92, 2.66, 28.35], [-7.88, 1.29, 28.42], [-7.8, 0.07, 30.49], [-6.09, 3.89, 30.34], [-5.86, 3.64, 7.66], [-3.9, 0.52, 7.69], [-1.95, 2.75, 8.91], [-11.72, 1.4, 8.9], [-3.9, 0.0, 10.83], [-1.95, 4.15, 10.83], [-1.95, 2.77, 12.78], [-3.91, 1.38, 12.78], [-3.91, 0.0, 14.74], [-1.96, 4.15, 14.74], [-1.96, 2.77, 16.69], [-3.91, 1.38, 16.69], [-3.91, 5.53, 18.65], [-1.96, 4.15, 18.65], [-1.96, 2.77, 20.6], [-3.91, 1.38, 20.6], [-3.91, 0.0, 22.56], [-1.96, 4.15, 22.56], [-1.96, 2.77, 24.52], [-3.91, 1.38, 24.52], [-3.9, 0.02, 26.53], [-1.98, 4.12, 26.53], [-1.96, 2.8, 28.59], [-3.93, 1.34, 28.59], [-4.06, 5.22, 30.48], [-1.79, 4.38, 30.53], [-1.95, 3.64, 7.66], [-11.72, 0.52, 7.69], [-9.77, 2.75, 8.91], [-7.81, 1.4, 8.9], [-11.72, 0.0, 10.83], [-9.77, 4.15, 10.83], [-9.77, 2.77, 12.78], [-11.73, 1.38, 12.78], [0.0, 0.0, 14.74], [-9.78, 4.15, 14.74], [-9.78, 2.77, 16.69], [0.0, 1.38, 16.69], [0.0, 5.53, 18.65], [-9.78, 4.15, 18.65], [-9.78, 2.77, 20.6], [0.0, 1.38, 20.6], [0.0, 0.0, 22.56], [-9.78, 4.15, 22.56], [-9.78, 2.77, 24.52], [0.0, 1.38, 24.52], [-0.02, 0.0, 26.47], [-9.78, 4.16, 26.44], [-9.73, 2.84, 28.41], [-11.7, 1.48, 28.36], [-11.55, 0.23, 30.33], [-9.82, 4.07, 30.49], [-9.77, 3.64, 7.66], [-7.81, 0.52, 7.69], [-8.81, 4.88, 52.82], [-4.41, 3.21, 52.71], [-7.34, 1.03, 52.71], [-5.89, 4.87, 51.25], [-8.81, 2.11, 51.17], [-4.3, 0.81, 49.67], [-7.47, 3.41, 49.66], [-5.88, 2.11, 48.41], [-2.95, 4.88, 48.37], [-7.24, 0.63, 47.1], [-4.53, 3.59, 47.11], [-8.82, 2.11, 45.59], [-5.88, 4.88, 45.6], [-7.23, 3.6, 44.08], [-4.54, 0.63, 44.08], [-8.82, 4.88, 42.81], [-5.89, 2.11, 42.77], [-4.31, 3.4, 41.5], [-7.47, 0.83, 41.51], [-5.89, 4.88, 39.99], [-8.82, 2.11, 40.0], [-4.3, 0.83, 38.48], [-7.47, 3.39, 38.48], [-5.78, 2.23, 37.23], [-2.94, 4.89, 37.16], [-7.06, 0.57, 36.06], [-4.41, 3.57, 35.79], [-8.82, 2.09, 34.88], [-5.93, 4.8, 34.39], [-7.53, 3.62, 33.18], [-4.76, 0.78, 32.66], [-6.65, 1.98, 31.67], [-2.94, 4.88, 52.82], [-10.28, 3.21, 52.71], [-1.47, 1.03, 52.71], [-0.02, 4.87, 51.25], [-2.95, 2.11, 51.17], [-10.17, 0.81, 49.67], [-1.6, 3.41, 49.66], [-0.02, 2.11, 48.41], [-8.82, 4.88, 48.37], [-1.37, 0.63, 47.1], [-10.4, 3.59, 47.11], [-2.95, 2.11, 45.59], [-0.02, 4.88, 45.6], [-1.37, 3.6, 44.08], [-10.4, 0.63, 44.08], [-2.95, 4.88, 42.81], [-0.02, 2.11, 42.77], [-10.17, 3.4, 41.5], [-1.6, 0.83, 41.51], [-0.02, 4.88, 39.99], [-2.95, 2.11, 40.0], [-10.16, 0.83, 38.48], [-1.61, 3.39, 38.48], [-0.12, 2.01, 37.23], [-8.82, 4.88, 37.16], [-1.48, 0.67, 35.78], [-10.57, 3.66, 36.05], [-2.97, 2.1, 34.13], [-11.7, 4.95, 34.37], [-1.17, 3.37, 32.61], [-10.09, 0.59, 33.13], [-10.87, 2.29, 31.67]], "relaxed_positions_A": [[-5.86, 2.75, 8.91], [-3.9, 1.4, 8.9], [-7.81, 0.0, 10.83], [-5.86, 4.15, 10.83], [-5.86, 2.77, 12.78], [-7.82, 1.38, 12.78], [-7.82, 0.0, 14.74], [-5.87, 4.15, 14.74], [-5.87, 2.77, 16.69], [-7.82, 1.38, 16.69], [-7.82, 5.53, 18.65], [-5.87, 4.15, 18.65], [-5.87, 2.77, 20.6], [-7.82, 1.38, 20.6], [-7.82, 0.0, 22.56], [-5.87, 4.15, 22.56], [-5.87, 2.77, 24.52], [-7.82, 1.38, 24.52], [-7.82, 5.51, 26.43], [-5.85, 4.14, 26.46], [-5.91, 2.65, 28.34], [-7.86, 1.28, 28.4], [-7.8, 0.1, 30.5], [-6.13, 3.88, 30.34], [-5.86, 3.64, 7.66], [-3.9, 0.52, 7.69], [-1.95, 2.75, 8.91], [-11.72, 1.4, 8.9], [-3.9, 0.0, 10.83], [-1.95, 4.15, 10.83], [-1.95, 2.77, 12.78], [-3.91, 1.38, 12.78], [-3.91, 0.0, 14.74], [-1.96, 4.15, 14.74], [-1.96, 2.77, 16.69], [-3.91, 1.38, 16.69], [-3.91, 5.53, 18.65], [-1.96, 4.15, 18.65], [-1.96, 2.77, 20.6], [-3.91, 1.38, 20.6], [-3.91, 0.0, 22.56], [-1.96, 4.15, 22.56], [-1.96, 2.77, 24.52], [-3.91, 1.38, 24.52], [-3.89, 0.02, 26.53], [-1.97, 4.13, 26.53], [-1.96, 2.81, 28.6], [-3.92, 1.33, 28.59], [-4.09, 5.2, 30.48], [-1.8, 4.39, 30.55], [-1.95, 3.64, 7.66], [-11.72, 0.52, 7.69], [-9.77, 2.75, 8.91], [-7.81, 1.4, 8.9], [-11.72, 0.0, 10.83], [-9.77, 4.15, 10.83], [-9.77, 2.77, 12.78], [-11.73, 1.38, 12.78], [0.0, 0.0, 14.74], [-9.78, 4.15, 14.74], [-9.78, 2.77, 16.69], [0.0, 1.38, 16.69], [0.0, 5.53, 18.65], [-9.78, 4.15, 18.65], [-9.78, 2.77, 20.6], [0.0, 1.38, 20.6], [0.0, 0.0, 22.56], [-9.78, 4.15, 22.56], [-9.78, 2.77, 24.52], [0.0, 1.38, 24.52], [-0.02, 0.01, 26.48], [-9.78, 4.17, 26.43], [-9.7, 2.86, 28.39], [-11.68, 1.52, 28.37], [-11.5, 0.16, 30.28], [-9.75, 4.04, 30.5], [-9.77, 3.64, 7.66], [-7.81, 0.52, 7.69], [-8.81, 4.89, 52.84], [-4.41, 3.21, 52.73], [-7.34, 1.03, 52.73], [-5.89, 4.88, 51.26], [-8.82, 2.11, 51.18], [-4.31, 0.82, 49.68], [-7.47, 3.42, 49.68], [-5.89, 2.11, 48.43], [-2.96, 4.88, 48.39], [-7.24, 0.64, 47.12], [-4.54, 3.6, 47.12], [-8.82, 2.12, 45.6], [-5.89, 4.88, 45.61], [-7.23, 3.6, 44.1], [-4.54, 0.63, 44.09], [-8.82, 4.88, 42.83], [-5.89, 2.12, 42.79], [-4.31, 3.4, 41.52], [-7.47, 0.83, 41.52], [-5.89, 4.88, 40.0], [-8.82, 2.12, 40.01], [-4.3, 0.84, 38.5], [-7.48, 3.4, 38.49], [-5.8, 2.21, 37.25], [-2.94, 4.9, 37.18], [-7.08, 0.58, 36.06], [-4.4, 3.55, 35.85], [-8.85, 2.08, 34.83], [-5.87, 4.81, 34.41], [-7.54, 3.67, 33.2], [-4.78, 0.81, 32.68], [-6.71, 2.0, 31.73], [-2.95, 4.89, 52.84], [-10.28, 3.21, 52.73], [-1.48, 1.03, 52.73], [-0.02, 4.88, 51.26], [-2.95, 2.11, 51.18], [-10.17, 0.82, 49.68], [-1.6, 3.42, 49.68], [-0.02, 2.11, 48.43], [-8.82, 4.88, 48.39], [-1.38, 0.64, 47.12], [-10.4, 3.6, 47.12], [-2.96, 2.12, 45.6], [-0.02, 4.88, 45.61], [-1.37, 3.6, 44.1], [-10.41, 0.63, 44.09], [-2.95, 4.88, 42.83], [-0.03, 2.12, 42.79], [-10.18, 3.4, 41.52], [-1.6, 0.83, 41.52], [-0.02, 4.88, 40.0], [-2.96, 2.12, 40.01], [-10.17, 0.84, 38.5], [-1.61, 3.4, 38.49], [-0.1, 2.05, 37.26], [-8.82, 4.88, 37.16], [-1.48, 0.71, 35.84], [-10.55, 3.67, 36.04], [-2.98, 2.1, 34.15], [-11.8, 4.92, 34.37], [-1.16, 3.27, 32.57], [-10.11, 0.5, 33.11], [-10.74, 2.3, 31.73]], "largest_force_eV_per_A": 0.028}, "notes_on_the_results": {"known_limit": "Our DFT code often warns that a k-mesh, which is shifted off Γ, lacks the crystal's symmetry. For 107 bulk crystals with that warning, the HSE06 gaps were within 0.1 eV of VASP's. Its effect on the slabs is untested. ", "warnings": ["Alone, the slab of SiGe has states deep in its gap, as a face that isn't fully reconstructed does. Its bare levels, the dipole and the work may therefore be far from a real surface's, and so may the line-up where the crystals hardly bond.", "Cu₂CdGeSe₄'s bare levels, and so the dipole, are those of its partly filled plane, and may be far from a real surface's. So may the line-up, where the crystals hardly bond.", "In r²SCAN's narrower gaps the two crystals' bands overlap, so charge that passes between them may make the offsets too small."]}, "run_times": ["structure search with the learned potential PET-MAD and D3 (142 atoms): 305 s on 16 vCPUs (AMD EPYC).", "r²SCAN+rVV10 potentials and edges of a bulk crystal in our DFT code, 2 runs (2 to 8 atoms): 3 to 15 s each on 16 vCPUs (AMD EPYC).", "HSE06 band edges of a bulk crystal in our DFT code, 2 runs (2 to 8 atoms): 4 to 19 s each on 16 vCPUs (AMD EPYC).", "r²SCAN+rVV10 relaxation of a slab in our DFT code, 3 runs (64 to 142 atoms): 84 to 755 s each on 16 vCPUs (AMD EPYC, Intel Xeon).", "r²SCAN+rVV10 single point of a slab in our DFT code, 3 runs (64 to 142 atoms): 47 to 280 s each on 16 vCPUs (Intel Xeon)."]}